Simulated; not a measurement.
{"film": "amorphous Sn–Zn oxide (Sn:Zn = 1:2)", "defect": "one H in an oxygen vacancy", "series": "Single H atoms in oxygen vacancies in amorphous Sn–Zn oxide (Sn:Zn = 1:2), from site to site", "method": "Plane-wave PAW DFT in our DFT code, at the one k-point (¼, ¼, ¼) and at the film's own fixed lattice. r²SCAN found the structures, with the middle of a smooth cutoff at 330 eV in the searches and then at 540 eV. HSE06, DD-PBE0 and HISS are single points at those structures, at 510 eV. DD-PBE0 has 1/ε∞ = 0.269 of exact exchange, by the film's calculated ε∞, and HISS is a double range-separated hybrid. An even number of electrons was relaxed without spin, and then tested for a lower magnetic state in r²SCAN, but in the hybrids only at saddles with a narrow gap. \"HSE06, relaxed\" is no single point, but has each structure converged again in HSE06. At each charge DFT relaxed starting structures about the site, and for a full shell that stayed there a learned potential proposed more. The lowest form at the site was taken, which needn't be the lowest in the cell. Where hops were searched, it then settled, step by step, into any lower minimum that it reaches with its electrons kept, either over less than 0.2 eV or, if that minimum is no hop away, by a way no higher than its lowest hop. Values are for the settled form unless they say otherwise. Only forms with the H on metal were searched, and a hydroxyl beside trapped electrons may lie lower, as one did by 1.1 eV in r²SCAN in a cell of amorphous SnO₂. Further electrons count as the defect's if a metal within 4.2 Å of the H has a good share of them, so their trap may be a new bond beside it. Some starts at −1 moved metals, an O or the H by 1 to 3 Å to make room for one, and how fast such a form arises is unknown. The learned potential followed up only the first round of those starts, and only where that gave a new or lower form. A hop moves an O or H by over 1.5 Å to another site, or changes what an H is bonded to. It keeps any trapped electrons at every minimum and saddle on its way, and in r²SCAN has a barrier back of at least 0.15 eV. Its barrier is r²SCAN's highest saddle over the start, with no zero-point energy or correction for images. Where it has several, those within 0.1 eV of that one were tested too, and some lower ones, as where its prefactor is large. Its rate adds the waiting time over any of them that lengthens the wait by a quarter or more in some method. An untested one may still be the slowest. A rate is along that one way, and counts no time in any minimum but the start. A hop's end may fall further. A single hop may be undone, so these aren't the activation energies of diffusion. Climbing-image nudged elastic bands (NEBs) ran towards the likeliest neighbouring minima. A saddle was sought at each hump, and any that converged was relaxed down both sides, until saddles, or NEBs with no hump, joined the two ends, or a few rounds had run. The lowest hops found are given, with each sort of end in turn. Rates are from harmonic transition-state theory with quantum modes and no thermal expansion, times Skodje and Truhlar's tunnelling factor for a parabolic barrier. A prefactor is one saddle's rate divided by exp(−barrier/kT), so it includes the zero-point energy, which the barrier leaves out. Every method's rate has r²SCAN's prefactor, in which any other mode within 15 cm⁻¹ of zero counts as 15. The modes are the whole cell's, at the lower cutoff. Structures and charges are r²SCAN's. A metal counts as bonded to O and to H within 2.6 and 2.35 Å for Sn and 2.5 and 2.25 Å for Zn. A bond to O is broken or made if it passes that by 0.15 Å on both sides. Coordinates are in Å from the O, the vacant site, the H or the middle of two H.", "film's_making": "The film is modelled by 6 cubic and periodic cells of 154 atoms, with no surface and no hydrogen of their own. They're fully oxidised (Sn at +4, Zn at +2), so no cation dopes them, and they have no carriers. A learned potential cooled each from a melt, at 30 K/ps from 1,900 to 700 K, at no pressure. Its cations began mixed at random, and cells so small can't show whether they would separate. 1 more of this film's cells was dropped for beginning to crystallise. r²SCAN relaxed the cells to zero pressure, though a cube keeps a shear stress, mostly of 1 to 2 GPa, and aged them: it put a vacancy (neutral, and +2) or a proton at each O, or a hydride beside each metal atom, relaxed, undid that and relaxed again, and kept forms that were over 0.04 eV lower with no O–O or metal–metal bond. A wider search can still find lower ones. A sputtered or ALD film isn't made so, and its structure may differ.", "known_errors": "A random sample of defects was repeated, across some tens of amorphous oxides of In or Sn with various other cations. At the same structures, 55 r²SCAN barriers differed in VASP by 0.04 eV (root mean square; 5% of their mean). Against the RPA at the same structures, 227 barriers differed by 14% of their mean in r²SCAN, 8% in HSE06, 7% in DD-PBE0 and 18% in HISS (root mean squares). On average r²SCAN's were 7% lower, and HISS's 7% higher. The following tests are of the same methods in amorphous In–Ga–Zn oxides, and not in this film. At 34 sites r²SCAN's search was repeated with twice the effort and another seed. Of their 50 lowest barriers, 37 stayed within 0.05 eV. The rest moved by a median of 24%, and three several-fold, mostly as the defect began in another form. At the full cutoff and with opposite finite differences, 12 hops' r²SCAN prefactors moved by 0.08 of a decade (root mean square; 20%), but the harmonic approximation itself wasn't tested. Converged again in cells eight times as large, in r²SCAN at the lower cutoff, 61 barriers moved by 0.10 eV (root mean square; 12% of their mean), and most where the defect rearranges the film widely. Nine more had saddles whose filled level lay over r²SCAN's conduction edge or within 0.3 eV of it, and at least four of those ionised. Even with their electrons kept at the defect, the nine fell by 25% on average (17% in HSE06 at those structures), and two by over 75%.", "lab_check": "Nothing that this method gives for defects in this film has been checked against measurements. Against six measured amorphous oxides with Sn or Mg, HSE06's gaps were on average 31% too narrow, and HISS's and DD-PBE0's 12 and 15% off (root mean squares). What follows is of the same method in oxides of In, Ga and Zn alone. We found no measured barrier or rate that is known to be this defect's, so these values are unchecked. Models of films' anneals and transistors' drift that were built on like calculations have missed their tests against measurements.", "cell": {"atoms": "Sn22 Zn44 O88", "side_Å": 12.62, "film's_density_g/cm³": 5.98}, "site": "cell 5, site 136 (Zn4), an O that was chosen at random, apart from its cell's others", "charges": [{"charge": "+1", "start": {"vacant_O_site_in_the_perfect_film": {"its_metals_(and_how_many_O_each_has)": "Zn at 1.90 Å (4 O), Zn at 1.93 Å (4 O), Zn at 1.99 Å (4 O), Zn at 2.00 Å (4 O)", "Bader_charge_e": -1.28, "electron's_potential_energy_over_the_mean_at_O_eV": 0.12}, "hydrogen_is": "H on metal", "hydrogen": [{"nearest_O_Å": 2.663, "its_metals": "Zn at 1.62 Å (3 O), Zn at 1.66 Å (3 O)", "Bader_charge_e": -0.43}]}, "search": "36 relaxations at neighbouring places, 17 NEBs and 22 saddles", "hops": [{"hop": "from H on metal to a hydroxyl", "saddles_on_the_way": 2, "H_moves_Å": [3.12], "film's_change": {"furthest_move": "Sn by 1.24 Å", "move_over_0.5_Å": "1 Sn and 2 Zn", "bonds_broken": "1 Sn–O and 1 Zn–O", "bonds_made": "1 Sn–O"}, "saddle": {"its_unstable_mode_moves_most": "H", "hydrogen": [{"nearest_O_Å": 1.43, "next_O_Å": 2.69, "between_those_O_Å": 3.77, "nearest_O's_metals": "Sn at 2.06 Å (6 O), Sn at 2.06 Å (6 O), Zn at 2.25 Å (3 O)", "its_metals": "Zn at 1.71 Å (3 O), Zn at 1.80 Å (3 O)", "Bader_charge_e": 0.02}], "atoms_within_3.5_Å_of_the_moving_H_xyz": "H 0.00 0.00 0.00; O -1.12 -0.56 -0.69; Zn -1.04 0.76 1.13; Zn 1.48 0.42 0.94; O 2.52 0.41 -0.86; O -1.62 -0.94 1.98; Sn -1.67 -2.27 0.32; Zn 1.37 1.28 -2.16; O 0.38 -2.94 0.37; Sn -0.86 -1.09 -2.66; O -0.15 0.79 -3.07; O 0.91 -2.01 -2.35; O -2.42 1.99 0.90; O 2.46 -1.02 1.93", "imaginary_wavenumber_cm⁻¹": 1130}, "end": {"hydrogen_is": "a hydroxyl", "hydrogen": [{"nearest_O_Å": 0.978, "next_O_Å": 2.42, "between_those_O_Å": 3.39, "nearest_O's_metals": "Zn at 2.16 Å (3 O), Sn at 2.19 Å (6 O), Sn at 2.20 Å (6 O)", "Bader_charge_e": 0.61}], "trapped_electrons": {"of_the_highest_filled_level": "Zn with 3 O has 19% (and gains 0.52 e), Zn with 3 O has 16% (and gains 0.46 e), Zn with 3 O has 8% (and gains 0.20 e)", "closest_of_those_metals": "Zn–Zn at 2.43 Å, against 3.17 in the perfect film"}}, "end_over_the_start_eV": {"r²SCAN": 0.02, "HSE06": 0.05, "DD-PBE0": 0.08, "HISS": 0.32, "HSE06, relaxed": 0.04}, "barrier_eV": {"r²SCAN": 1.21, "HSE06": 1.35, "DD-PBE0": 1.39, "HISS": 1.66, "HSE06, relaxed": 1.34}, "barrier's_range_across_methods": {"eV": 0.45, "percent_of_their_mean": 32}, "zero-point_change_eV": -0.09, "rates": {"100 °C": {"prefactor_THz": 420.0, "log10_of_the_rate_per_second": {"r²SCAN": -1.8, "HSE06": -3.6, "DD-PBE0": -4.1, "HISS": -7.8, "HSE06, relaxed": -3.5}, "range_in_decades": 6.1, "H's_rate_over_D's": 3.1}, "250 °C": {"prefactor_THz": 150.0, "log10_of_the_rate_per_second": {"r²SCAN": 2.5, "HSE06": 1.2, "DD-PBE0": 0.8, "HISS": -1.8, "HSE06, relaxed": 1.3}, "range_in_decades": 4.3, "H's_rate_over_D's": 2.0}, "400 °C": {"prefactor_THz": 99.0, "log10_of_the_rate_per_second": {"r²SCAN": 4.9, "HSE06": 3.9, "DD-PBE0": 3.6, "HISS": 1.6, "HSE06, relaxed": 4.0}, "range_in_decades": 3.4, "H's_rate_over_D's": 1.7}}}, {"hop": "from H on metal to a hydroxyl", "saddles_on_the_way": 1, "H_moves_Å": [2.73], "film's_change": {"furthest_move": "Zn by 1.26 Å", "move_over_0.5_Å": "2 Zn", "bonds_broken": "1 Zn–O", "bonds_made": "2 Zn–O"}, "saddle": {"its_unstable_mode_moves_most": "H", "hydrogen": [{"nearest_O_Å": 1.404, "next_O_Å": 2.51, "between_those_O_Å": 2.89, "nearest_O's_metals": "Zn at 1.92 Å (4 O), Sn at 2.08 Å (5 O), Zn at 2.15 Å (4 O)", "its_metals": "Zn at 1.78 Å (3 O), Zn at 1.98 Å (3 O)", "Bader_charge_e": 0.06}], "atoms_within_3.5_Å_of_the_moving_H_xyz": "H 0.00 0.00 0.00; O -0.22 1.33 0.40; Zn -1.04 -1.31 -0.63; Zn 1.46 -1.31 -0.24; Zn 1.65 1.58 0.01; O 2.26 0.01 1.08; O -2.49 -0.05 -0.49; Sn -1.82 1.75 -0.87; Zn -1.19 1.27 2.31; O -1.95 -0.49 2.37; O -0.72 1.92 -2.50; O -1.59 -2.84 0.57; Zn 1.64 0.18 2.87", "imaginary_wavenumber_cm⁻¹": 1226}, "end": {"hydrogen_is": "a hydroxyl", "hydrogen": [{"nearest_O_Å": 0.973, "next_O_Å": 2.36, "between_those_O_Å": 2.77, "nearest_O's_metals": "Zn at 1.94 Å (4 O), Sn at 2.18 Å (5 O), Zn at 2.21 Å (5 O)", "Bader_charge_e": 0.59}], "trapped_electrons": {"of_the_highest_filled_level": "Zn with 3 O has 21% (and gains 0.53 e), Zn with 3 O has 20% (and gains 0.52 e)", "closest_of_those_metals": "Zn–Zn at 2.41 Å, against 3.17 in the perfect film"}}, "end_over_the_start_eV": {"r²SCAN": 0.47, "HSE06": 0.5, "DD-PBE0": 0.54, "HISS": 0.82, "HSE06, relaxed": 0.49}, "barrier_eV": {"r²SCAN": 1.26, "HSE06": 1.4, "DD-PBE0": 1.44, "HISS": 1.71, "HSE06, relaxed": 1.39}, "barrier's_range_across_methods": {"eV": 0.44, "percent_of_their_mean": 31}, "zero-point_change_eV": -0.1, "rates": {"100 °C": {"prefactor_THz": 360.0, "log10_of_the_rate_per_second": {"r²SCAN": -2.5, "HSE06": -4.4, "DD-PBE0": -4.9, "HISS": -8.5, "HSE06, relaxed": -4.2}, "range_in_decades": 6.0, "H's_rate_over_D's": 3.7}, "250 °C": {"prefactor_THz": 110.0, "log10_of_the_rate_per_second": {"r²SCAN": 1.9, "HSE06": 0.5, "DD-PBE0": 0.1, "HISS": -2.4, "HSE06, relaxed": 0.7}, "range_in_decades": 4.3, "H's_rate_over_D's": 2.2}, "400 °C": {"prefactor_THz": 68.0, "log10_of_the_rate_per_second": {"r²SCAN": 4.4, "HSE06": 3.3, "DD-PBE0": 3.0, "HISS": 1.1, "HSE06, relaxed": 3.5}, "range_in_decades": 3.3, "H's_rate_over_D's": 1.8}}}, {"hop": "from H on metal to a hydroxyl", "saddles_on_the_way": 1, "H_moves_Å": [3.4], "film's_change": {"furthest_move": "Zn by 0.50 Å", "bonds_broken": "1 Zn–O"}, "saddle": {"its_unstable_mode_moves_most": "H", "hydrogen": [{"nearest_O_Å": 1.437, "next_O_Å": 2.55, "between_those_O_Å": 2.93, "nearest_O's_metals": "Sn at 2.07 Å (5 O), Sn at 2.17 Å (6 O), Zn at 2.33 Å (5 O)", "its_metals": "Zn at 1.82 Å (3 O), Zn at 1.97 Å (3 O)", "Bader_charge_e": 0.07}], "atoms_within_3.5_Å_of_the_moving_H_xyz": "H 0.00 0.00 0.00; O -0.06 -1.43 -0.09; Zn 1.14 1.32 0.55; Zn -1.32 1.44 0.21; O -2.09 0.00 1.45; Sn -2.22 -1.35 -0.16; O 2.14 -0.09 1.59; O -2.25 0.45 -1.39; Sn 1.29 -1.92 1.41; O 2.16 1.36 -1.24; O 0.64 -0.97 -2.70; Zn -0.95 0.06 3.03; O -0.03 -1.68 2.87; Zn 0.48 -2.78 -1.91; Sn -1.13 -0.23 -3.21; Zn 0.98 2.23 -2.51", "imaginary_wavenumber_cm⁻¹": 1259}, "end": {"hydrogen_is": "a hydroxyl", "hydrogen": [{"nearest_O_Å": 1.01, "next_O_Å": 1.58, "between_those_O_Å": 2.55, "nearest_O's_metals": "Sn at 2.09 Å (5 O), Sn at 2.22 Å (6 O)", "Bader_charge_e": 0.62}], "trapped_electrons": {"of_the_highest_filled_level": "Zn with 3 O has 19% (and gains 0.51 e), Zn with 3 O has 17% (and gains 0.51 e), Zn with 3 O has 5% (and gains 0.13 e)", "closest_of_those_metals": "Zn–Zn at 2.45 Å, against 3.17 in the perfect film"}}, "end_over_the_start_eV": {"r²SCAN": 0.11, "HSE06": 0.04, "DD-PBE0": 0.07, "HISS": 0.24, "HSE06, relaxed": 0.04}, "barrier_eV": {"r²SCAN": 1.31, "HSE06": 1.47, "DD-PBE0": 1.52, "HISS": 1.78, "HSE06, relaxed": 1.46}, "barrier's_range_across_methods": {"eV": 0.47, "percent_of_their_mean": 31}, "zero-point_change_eV": -0.09, "rates": {"100 °C": {"prefactor_THz": 470.0, "log10_of_the_rate_per_second": {"r²SCAN": -3.0, "HSE06": -5.2, "DD-PBE0": -5.8, "HISS": -9.3, "HSE06, relaxed": -5.1}, "range_in_decades": 6.3, "H's_rate_over_D's": 4.0}, "250 °C": {"prefactor_THz": 140.0, "log10_of_the_rate_per_second": {"r²SCAN": 1.5, "HSE06": 0.0, "DD-PBE0": -0.5, "HISS": -3.0, "HSE06, relaxed": 0.0}, "range_in_decades": 4.5, "H's_rate_over_D's": 2.2}, "400 °C": {"prefactor_THz": 86.0, "log10_of_the_rate_per_second": {"r²SCAN": 4.1, "HSE06": 2.9, "DD-PBE0": 2.6, "HISS": 0.6, "HSE06, relaxed": 3.0}, "range_in_decades": 3.5, "H's_rate_over_D's": 1.8}}}]}], "note_on_the_runs": "A run of rough relaxations has up to four, with the time of all and the steps of the longest.", "run_times": ["rough r²SCAN relaxations of a search, in our DFT code, 9 runs (154 atoms): 427 to 1,019 s each on 4 vCPUs (AMD EPYC, Intel Xeon).", "rough r²SCAN bands, with their saddles and descents, in our DFT code, 17 runs (154 atoms): 593 to 2,548 s each on 4 vCPUs (AMD EPYC, Intel Xeon).", "r²SCAN saddle search and single point, in our DFT code, 3 runs (154 atoms): 223 to 541 s each on 8 vCPUs (AMD EPYC, Intel Xeon).", "single points in HSE06, DD-PBE0, HISS, with the search for lower states, in our DFT code, 6 runs (154 atoms): 35 to 37 s each on one H100.", "HSE06 saddle search and single point, in our DFT code, 3 runs (154 atoms): 27 to 31 s each on one H100.", "r²SCAN relaxation and single point, in our DFT code, 3 runs (154 atoms): 183 to 216 s each on 8 vCPUs (AMD EPYC).", "HSE06 relaxation and single point, in our DFT code, 3 runs (154 atoms): 20 to 21 s each on one H100.", "the whole cell's rough r²SCAN force constants, by finite differences, in our DFT code, 4 runs (154 atoms): 2,895 to 13,556 s each on 16 vCPUs (AMD EPYC, Intel Xeon)."]}